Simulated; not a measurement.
{"formula": "Y6NiRu5", "space_group": "Immm", "property": "orbital make-up of the electronic states", "method": {"name": "r²SCAN, with Löwdin's projections of the states", "program": "our DFT code", "known_error": "In our tests on 61 crystals, our DFT code and VASP agreed within 0.05 eV on a centre and 1 point on a share nine times in ten, but another choice of orbitals often changes a share by 10 to 60% of itself, and typically moves a centre by 0.1 eV, or by 0.3 for an early metal's d and 0.7 for a metal's p."}, "notes": ["Our DFT code projects the states on free atoms' orbitals, made orthogonal by Löwdin's method, and our own script averages over energy, so counts and shares are approximate.", "A shell's centre is the mean energy of the middle 80% of its filled states, over all its element's atoms, and its marks are the means around their 10% and 90% points. Its count includes its share of the bonds, so a formally empty shell has one too.", "Energies are from the Fermi level, and states are counted down to −12 eV, or −17 for Y 4d. A shell may have gaps between its marks, so its centre is a mean and needn't be a level. Weight in a distant band can pull a mark far out, and the centre too.", "Densities of states are of both spins, and are converged to about 5%, except beside narrow peaks and in dips. Those at the Fermi level are averaged over about 0.1 eV, so beside a steep edge they take in its tail.", "The rest of the states lies in shells that aren't named, such as most elements' outer s, or in no orbital, as between the atoms. Most metals' empty p shells aren't projected on, so their neighbours' counts and shares take in part of that weight.", "The d shell of Y is wide enough to take in part of the neighbours' states, so its weight in the filled states and at the Fermi level can be too high."], "caution": "The crystal's structure or ground state is in some doubt; see the notes after the results.", "structure": {"cell": {"a": 4.797, "b": 6.778, "c": 14.363}, "sites": [["Y", "4g", 0, 0.2517, 0], ["Y", "8l", 0, 0.2489, 0.3326], ["Ni", "2b", 0, 0.5, 0.5], ["Ru", "2c", 0.5, 0.5, 0], ["Ru", "4i", 0, 0, 0.1661], ["Ru", "4j", 0.5, 0, 0.3344]], "relaxed_in": "r²SCAN", "starting_structure": "a guess, made by putting other elements into a known structure and scaling its cell"}, "values": {"filled_shells": {"Y 4d": {"electrons_per_atom": 2.1, "centre_eV": -1.86, "lower_mark_eV": -3.1, "upper_mark_eV": -0.5}, "Ni 3d": {"electrons_per_atom": 8.9, "centre_eV": -1.65, "lower_mark_eV": -2.4, "upper_mark_eV": -0.9}, "Ru 4d": {"electrons_per_atom": 7.5, "centre_eV": -1.48, "lower_mark_eV": -2.6, "upper_mark_eV": -0.6}}, "states_at_the_fermi_level_per_eV_per_atom": 0.53, "mean_states_per_eV_per_atom_in_ranges_from_the_fermi_level": {"−1.5 to 0 eV": 1.64, "−0.3 to 0 eV": 0.58, "0 to 0.3 eV": 0.5, "0 to 1.5 eV": 0.44}, "shares_at_the_fermi_level_percent": {"Ru 4d": 36, "Y 4d": 35, "Ni 3d": 6, "the rest": 22}, "states_at_the_fermi_level_per_eV_per_atom_of_its_element": {"Y 4d": 0.38, "Ni 3d": 0.38, "Ru 4d": 0.47}}, "ground_state": {"method": "r²SCAN", "program": "our DFT code", "energy_above_hull_meV_per_atom": 22, "magnetic_order": "antiferromagnetic", "kind_of_order_is_decided_in_this_method": false}, "notes_on_the_results": {"notes": ["Within 1.5 eV of the Fermi level the density of states, per eV and atom and averaged over about 0.1 eV, is highest (2.34) at the lower end of that range. Within 1.5 eV of the Fermi level it is lowest (0.31) at +0.60 eV.", "The remaining notes are on the crystal's structure and ground state.", "The magnetic order is undecided, since the lowest states are too close to rank with confidence. Only some starts reach its moments, and DFT often gives such a metal moments that the real one lacks, so this one's may not be real."]}, "run_times": {"this_property": ["Our DFT code, r²SCAN single point with density of states (24 atoms, 144 k-points, 700-point k-mesh for the density of states, spin-polarised): 2.0 min on 16 vCPUs (AMD EPYC)."]}}